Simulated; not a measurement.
{"film": "amorphous In–Ga–Zn oxide (In:Ga:Zn = 1:2:1)", "defect": "one H in an oxygen vacancy", "series": "Single H atoms in oxygen vacancies in amorphous In–Ga–Zn oxide (In:Ga:Zn = 1:2:1), from site to site", "method": "Plane-wave PAW DFT in our DFT code, at the one k-point (¼, ¼, ¼) and at the film's own fixed lattice. r²SCAN found the structures, with the middle of a smooth cutoff at 330 eV in the searches and then at 540 eV. HSE06, DD-PBE0 and HISS are single points at those structures, at 510 eV. DD-PBE0 has 1/ε∞ = 0.287 of exact exchange, by the film's calculated ε∞, and HISS is a double range-separated hybrid. An even number of electrons was relaxed without spin, and then tested for a lower magnetic state in r²SCAN, but in the hybrids only at saddles with a narrow gap. \"HSE06, relaxed\" is no single point, but has each structure converged again in HSE06. At each charge DFT relaxed starting structures about the site, and for a full shell that stayed there a learned potential proposed more. The lowest form at the site was taken, which needn't be the lowest in the cell. Where hops were searched, it then settled, step by step, into any lower minimum that it reaches with its electrons kept, either over less than 0.2 eV or, if that minimum is no hop away, by a way no higher than its lowest hop. Values are for the settled form unless they say otherwise. Only forms with the H on metal were searched, and a hydroxyl beside trapped electrons may lie lower. Further electrons count as the defect's if a metal within 4.2 Å of the H has a good share of them, so their trap may be a new bond beside it. Some starts at −1 moved metals or an O by 1 to 3 Å to make room for one, and how fast such a form arises is unknown. The learned potential followed up only the first round of those starts, and only where that gave a new or lower form. A hop moves an O or H by over 1.5 Å to another site, or changes what an H is bonded to. It keeps any trapped electrons at every minimum and saddle on its way, and in r²SCAN has a barrier back of at least 0.15 eV. Its barrier is r²SCAN's highest saddle over the start, with no zero-point energy or correction for images. Where it has several, those within 0.1 eV of that one were tested too, and some lower ones, as where its prefactor is large. Its rate adds the waiting time over any of them that lengthens the wait by a quarter or more in some method. An untested one may still be the slowest. A rate is along that one way, and counts no time in any minimum but the start. A hop's end may fall further. A single hop may be undone, so these aren't the activation energies of diffusion. Climbing-image nudged elastic bands (NEBs) ran towards the likeliest neighbouring minima. A saddle was sought at each hump, and any that converged was relaxed down both sides, until saddles, or NEBs with no hump, joined the two ends, or a few rounds had run. The lowest hops found are given, with each sort of end in turn. Rates are from harmonic transition-state theory with quantum modes and no thermal expansion, times Skodje and Truhlar's tunnelling factor for a parabolic barrier. A prefactor is one saddle's rate divided by exp(−barrier/kT), so it includes the zero-point energy, which the barrier leaves out. Every method's rate has r²SCAN's prefactor, in which any other mode within 15 cm⁻¹ of zero counts as 15. The modes are the whole cell's, at the lower cutoff. Structures and charges are r²SCAN's. In, Ga and Zn count as bonded to O within 2.65, 2.35 and 2.5 Å, and to H within 2.45, 2.2 and 2.25. A bond to O is broken or made if it passes that by 0.15 Å on both sides. Coordinates are in Å from the O, the vacant site, the H or the middle of two H.", "film's_making": "The film is modelled by 8 cubic, periodic and stoichiometric cells of 171 atoms, with no surface and no hydrogen of their own. A learned potential cooled each from a melt, at 10 K/ps from 1,900 to 700 K, at no pressure. r²SCAN relaxed the cells to zero pressure, though a cube keeps a shear stress of about 1 GPa, and aged them: it put a vacancy (neutral, and +2) or a proton at each O, or a hydride beside each metal atom, relaxed, undid that and relaxed again, and kept any form that was over 0.04 eV lower with no O–O or metal–metal bond. A wider search can still find lower ones. A sputtered or ALD film isn't made so, and its structure may differ.", "known_errors": "At 34 sites r²SCAN's search was repeated with twice the effort and another seed. Of their 50 lowest barriers, 37 stayed within 0.05 eV. The rest moved by a median of 24%, and three several-fold, mostly as the defect began in another form. At the full cutoff and with opposite finite differences, 12 hops' r²SCAN prefactors moved by 0.08 of a decade (root mean square; 20%), but the harmonic approximation itself wasn't tested. Converged again in cells eight times as large, in r²SCAN at the lower cutoff, 61 barriers moved by 0.10 eV (root mean square; 12% of their mean), and most where the defect rearranges the film widely. Nine more had saddles whose filled level lay over r²SCAN's conduction edge or within 0.3 eV of it, and at least four of those ionised. Even with their electrons kept at the defect, the nine fell by 25% on average (17% in HSE06 at those structures), and two by over 75%. At the same structures, 31 r²SCAN barriers differed in VASP by 0.05 eV (root mean square; 6%). Against the RPA at the same structures, 36 barriers of defects with H were on average 12% lower in r²SCAN, and 7 to 8% in HSE06 and DD-PBE0, while HISS's scattered by 12%. For 24 of bare vacancies, the root mean square difference was 5% in HSE06 and DD-PBE0, 10% in r²SCAN and 14% in HISS.", "lab_check": "We found no measured barrier or rate that is known to be this defect's, so these values are unchecked. Models of films' anneals and transistors' drift that were built on like calculations have missed their tests against measurements.", "cell": {"atoms": "In18 Ga36 Zn18 O99", "side_Å": 13.02, "film's_density_g/cm³": 5.66}, "site": "cell 6, site 119 (InGa2), an O that was chosen at random, apart from its cell's others", "charges": [{"charge": "+1", "start": {"vacant_O_site_in_the_perfect_film": {"its_metals_(and_how_many_O_each_has)": "Ga at 1.81 Å (4 O), Ga at 1.88 Å (4 O), In at 2.30 Å (6 O)", "Bader_charge_e": -1.32, "electron's_potential_energy_over_the_mean_at_O_eV": -0.04}, "hydrogen_is": "H on metal", "hydrogen": [{"nearest_O_Å": 2.734, "its_metals": "Ga at 1.55 Å (3 O)", "Bader_charge_e": -0.39}]}, "search": "36 relaxations at neighbouring places, 21 NEBs and 24 saddles", "hops": [{"hop": "from H on metal to a hydroxyl", "saddles_on_the_way": 1, "H_moves_Å": [1.89], "film's_change": {"furthest_move": "Ga by 0.99 Å", "move_over_0.5_Å": "1 Ga and 1 O", "bonds_broken": "1 In–O and 1 Ga–O", "bonds_made": "1 Ga–O"}, "saddle": {"its_unstable_mode_moves_most": "H", "hydrogen": [{"nearest_O_Å": 1.475, "its_metals": "Ga at 1.75 Å (3 O), Ga at 2.01 Å (3 O)", "Bader_charge_e": -0.1}], "atoms_within_3.5_Å_of_the_moving_H_xyz": "H 0.00 0.00 0.00; O -0.11 -0.26 -1.45; Ga 1.62 0.16 0.64; Ga -0.79 -0.69 1.71; O 2.23 -1.10 -0.60; O -2.39 -0.68 0.87; Ga -0.04 -2.09 -1.64; O 0.15 -2.22 2.15; In -1.51 0.68 -2.63; O 2.50 1.80 0.49; Zn -2.97 1.05 0.17; O -1.97 2.18 -1.26; O -1.91 2.21 1.44; O -0.73 0.25 3.33; O 2.77 -0.48 1.98; In -0.86 3.36 0.07", "imaginary_wavenumber_cm⁻¹": 1154}, "end": {"hydrogen_is": "a hydroxyl", "hydrogen": [{"nearest_O_Å": 0.971, "next_O_Å": 2.56, "between_those_O_Å": 2.93, "nearest_O's_metals": "Ga at 1.90 Å (4 O), In at 2.15 Å (5 O)", "Bader_charge_e": 0.55}], "trapped_electrons": {"of_the_highest_filled_level": "Ga with 3 O has 19% (and gains 0.75 e), Ga with 3 O has 13% (and gains 0.47 e)", "closest_of_those_metals": "Ga–Ga at 2.51 Å, against 3.07 in the perfect film"}}, "end_over_the_start_eV": {"r²SCAN": 0.21, "HSE06": 0.29, "DD-PBE0": 0.35, "HISS": 0.56, "HSE06, relaxed": 0.28}, "barrier_eV": {"r²SCAN": 1.26, "HSE06": 1.32, "DD-PBE0": 1.37, "HISS": 1.53, "HSE06, relaxed": 1.31}, "barrier's_range_across_methods": {"eV": 0.27, "percent_of_their_mean": 20}, "repeats": [{"method": "Exact exchange with RPA correlation in our DFT code, on r²SCAN's orbitals, with a screening cutoff of 200 eV and at the same k-point and structures. The program warns of so coarse a mesh, but in one InGaZnO₄ cell a 2×2×2 one moved a level and two barriers by under 0.01 eV (about 1% of a barrier).", "barrier_eV": 1.5}], "zero-point_change_eV": -0.08, "rates": {"100 °C": {"prefactor_THz": 820.0, "log10_of_the_rate_per_second": {"r²SCAN": -2.1, "HSE06": -2.9, "DD-PBE0": -3.6, "HISS": -5.8, "HSE06, relaxed": -2.8}, "range_in_decades": 3.7, "H's_rate_over_D's": 3.2}, "250 °C": {"prefactor_THz": 310.0, "log10_of_the_rate_per_second": {"r²SCAN": 2.3, "HSE06": 1.8, "DD-PBE0": 1.3, "HISS": -0.3, "HSE06, relaxed": 1.9}, "range_in_decades": 2.6, "H's_rate_over_D's": 2.1}, "400 °C": {"prefactor_THz": 210.0, "log10_of_the_rate_per_second": {"r²SCAN": 4.9, "HSE06": 4.4, "DD-PBE0": 4.0, "HISS": 2.8, "HSE06, relaxed": 4.5}, "range_in_decades": 2.0, "H's_rate_over_D's": 1.8}}}, {"hop": "from H on metal to a hydroxyl", "saddles_on_the_way": 1, "H_moves_Å": [1.18], "film's_change": {"furthest_move": "O by 0.60 Å", "move_over_0.5_Å": "1 O", "bonds_broken": "1 Zn–O"}, "saddle": {"its_unstable_mode_moves_most": "H", "hydrogen": [{"nearest_O_Å": 1.309, "next_O_Å": 2.7, "between_those_O_Å": 2.76, "nearest_O's_metals": "In at 2.09 Å (6 O), In at 2.10 Å (5 O), Zn at 2.10 Å (5 O)", "its_metals": "Ga at 1.86 Å (3 O)", "Bader_charge_e": 0.14}], "atoms_within_3.5_Å_of_the_moving_H_xyz": "H 0.00 0.00 0.00; O -1.02 0.78 0.27; Ga 1.69 -0.71 -0.34; In -0.46 2.37 -0.98; In -0.44 1.37 2.19; Ga -1.08 -2.13 1.23; O -0.63 -0.80 2.50; Zn -2.63 0.01 -0.86; O -2.15 -1.76 -0.21; O 2.88 0.80 -0.61; O 0.82 2.82 0.91; O -1.70 1.24 -2.25; O 0.46 -1.15 -3.02; O 3.01 -1.45 0.90; O 2.28 -2.10 -1.58", "imaginary_wavenumber_cm⁻¹": 1269}, "end": {"hydrogen_is": "a hydroxyl", "hydrogen": [{"nearest_O_Å": 1.006, "next_O_Å": 2.5, "between_those_O_Å": 2.81, "nearest_O's_metals": "In at 2.14 Å (6 O), In at 2.15 Å (5 O), Zn at 2.16 Å (5 O)", "Bader_charge_e": 0.51}], "trapped_electrons": {"of_the_highest_filled_level": "Ga with 3 O has 31% (and gains 0.95 e)"}}, "end_over_the_start_eV": {"r²SCAN": 1.08, "HSE06": 1.17, "DD-PBE0": 1.26, "HISS": 1.56, "HSE06, relaxed": 1.17}, "barrier_eV": {"r²SCAN": 1.32, "HSE06": 1.45, "DD-PBE0": 1.54, "HISS": 1.83, "HSE06, relaxed": 1.45}, "barrier's_range_across_methods": {"eV": 0.5, "percent_of_their_mean": 33}, "zero-point_change_eV": -0.11, "rates": {"100 °C": {"prefactor_THz": 310.0, "log10_of_the_rate_per_second": {"r²SCAN": -3.4, "HSE06": -5.1, "DD-PBE0": -6.3, "HISS": -10.2, "HSE06, relaxed": -5.1}, "range_in_decades": 6.8, "H's_rate_over_D's": 3.1}, "250 °C": {"prefactor_THz": 100.0, "log10_of_the_rate_per_second": {"r²SCAN": 1.2, "HSE06": 0.0, "DD-PBE0": -0.8, "HISS": -3.6, "HSE06, relaxed": 0.0}, "range_in_decades": 4.9, "H's_rate_over_D's": 2.2}, "400 °C": {"prefactor_THz": 61.0, "log10_of_the_rate_per_second": {"r²SCAN": 3.9, "HSE06": 2.9, "DD-PBE0": 2.2, "HISS": 0.1, "HSE06, relaxed": 2.9}, "range_in_decades": 3.8, "H's_rate_over_D's": 1.8}}}, {"hop": "H moves among the metals", "saddles_on_the_way": 2, "H_moves_Å": [3.7], "film's_change": {"furthest_move": "O by 1.35 Å", "move_over_0.5_Å": "4 O", "bonds_broken": "1 In–O and 1 Zn–O", "bonds_made": "1 In–O and 2 Ga–O"}, "saddle": {"its_unstable_mode_moves_most": "H", "hydrogen": [{"nearest_O_Å": 2.403, "its_metals": "In at 1.93 Å (5 O), Zn at 1.94 Å (3 O)", "Bader_charge_e": -0.46}], "atoms_within_3.5_Å_of_the_moving_H_xyz": "H 0.00 0.00 0.00; In -1.39 1.19 0.61; Zn 0.55 -1.84 0.23; O 1.81 -1.16 -1.08; O -1.99 -0.87 1.09; Ga 0.70 -0.56 -2.53; O 1.42 1.12 -2.35; O -0.13 2.33 1.88; Zn 2.80 0.66 -0.90; O -0.93 -2.91 -0.48; O 2.38 1.93 0.58; O -0.52 3.08 -0.58; Ga -2.50 -2.04 -0.31; O -2.74 1.39 -1.07; Ga 0.93 3.08 0.55", "imaginary_wavenumber_cm⁻¹": 121}, "end": {"hydrogen_is": "H on metal", "hydrogen": [{"nearest_O_Å": 2.468, "its_metals": "Zn at 1.64 Å (3 O), Ga at 1.79 Å (4 O)", "Bader_charge_e": -0.45}]}, "end_over_the_start_eV": {"r²SCAN": 1.04, "HSE06": 1.1, "DD-PBE0": 1.15, "HISS": 1.3, "HSE06, relaxed": 1.11}, "barrier_eV": {"r²SCAN": 1.45, "HSE06": 1.5, "DD-PBE0": 1.54, "HISS": 1.66}, "barrier's_range_across_methods": {"eV": 0.21, "percent_of_their_mean": 14}, "zero-point_change_eV": -0.05, "rates": {"100 °C": {"prefactor_THz": 1.2, "log10_of_the_rate_per_second": {"r²SCAN": -7.5, "HSE06": -8.2, "DD-PBE0": -8.7, "HISS": -10.4}, "range_in_decades": 2.8, "H's_rate_over_D's": 1.6}, "250 °C": {"prefactor_THz": 0.81, "log10_of_the_rate_per_second": {"r²SCAN": -2.1, "HSE06": -2.6, "DD-PBE0": -2.9, "HISS": -4.1}, "range_in_decades": 2.0, "H's_rate_over_D's": 1.4}, "400 °C": {"prefactor_THz": 0.66, "log10_of_the_rate_per_second": {"r²SCAN": 0.9, "HSE06": 0.6, "DD-PBE0": 0.3, "HISS": -0.6}, "range_in_decades": 1.6, "H's_rate_over_D's": 1.3}}, "notes": ["At the saddle, a run in relaxed HSE06 failed."]}]}], "note_on_the_runs": "A run of rough relaxations has up to four, with the time of all and the steps of the longest.", "run_times": ["rough r²SCAN relaxations of a search, in our DFT code, 9 runs (171 atoms): 313 to 612 s each on 8 vCPUs (AMD EPYC).", "rough r²SCAN bands, with their saddles and descents, in our DFT code, 21 runs (171 atoms): 153 to 2,283 s each on 8 vCPUs (AMD EPYC, Intel Xeon).", "r²SCAN saddle search and single point, in our DFT code, 3 runs (171 atoms): 326 to 356 s each on 8 vCPUs (AMD EPYC).", "single points in HSE06, DD-PBE0, HISS, with the search for lower states, in our DFT code, 6 runs (171 atoms): 40 to 52 s each on one H200.", "HSE06 saddle search and single point, in our DFT code, 2 runs (171 atoms): 30 to 38 s each on one H200.", "r²SCAN relaxation and single point, in our DFT code, 3 runs (171 atoms): 245 to 298 s each on 8 vCPUs (AMD EPYC).", "HSE06 relaxation and single point, in our DFT code, 3 runs (171 atoms): 24 to 30 s each on one H200.", "the whole cell's rough r²SCAN force constants, by finite differences, in our DFT code, 4 runs (171 atoms): 164 to 190 s each on one H200.", "single point with r²SCAN, then the RPA, in our DFT code, 2 runs (171 atoms): 91 to 97 s each on one H200."]}